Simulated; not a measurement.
{"formula": "NiAuSi2", "space_group": "P-3m1", "property": "orbital make-up of the electronic states", "method": {"name": "r²SCAN, with Löwdin's projections of the states", "program": "our DFT code", "known_error": "In our tests on 61 crystals, our DFT code and VASP agreed within 0.05 eV on a centre and 1 point on a share nine times in ten, but another choice of orbitals often changes a share by 10 to 60% of itself, and typically moves a centre by 0.1 eV, or by 0.3 for an early metal's d and 0.7 for a metal's p."}, "notes": ["Our DFT code projects the states on free atoms' orbitals, made orthogonal by Löwdin's method, and our own script averages over energy, so counts and shares are approximate.", "A shell's centre is the mean energy of the middle 80% of its filled states, over all its element's atoms, and its marks are the means around their 10% and 90% points. Its count includes its share of the bonds, so a formally empty shell has one too.", "Energies are from the Fermi level, and states are counted down to −12 eV, or −17 for Si 3p. A shell may have gaps between its marks, so its centre is a mean and needn't be a level. Weight in a distant band can pull a mark far out, and the centre too.", "Densities of states are of both spins, and are converged to about 5%, except beside narrow peaks and in dips. Those at the Fermi level are averaged over about 0.1 eV, so beside a steep edge they take in its tail.", "The rest of the states lies in shells that aren't named, such as most elements' outer s, or in no orbital, as between the atoms. Most metals' empty p shells aren't projected on, so their neighbours' counts and shares take in part of that weight.", "These states are calculated without spin–orbit coupling, which would split Au 5d."], "values": {"filled_shells": {"Ni 3d": {"electrons_per_atom": 8.9, "centre_eV": -3.07, "lower_mark_eV": -5.3, "upper_mark_eV": -1.5}, "Au 5d": {"electrons_per_atom": 9.5, "centre_eV": -5.41, "lower_mark_eV": -7.0, "upper_mark_eV": -3.4}, "Si 3p": {"electrons_per_atom": 2.9, "centre_eV": -4.28, "lower_mark_eV": -8.5, "upper_mark_eV": -0.8}}, "states_at_the_fermi_level_per_eV_per_atom": 0.36, "mean_states_per_eV_per_atom_in_ranges_from_the_fermi_level": {"−1.5 to 0 eV": 0.42, "−0.3 to 0 eV": 0.39, "0 to 0.3 eV": 0.31, "0 to 1.5 eV": 0.29}, "shares_at_the_fermi_level_percent": {"Si 3p": 45, "Ni 3d": 30, "Au 5d": 10, "the rest": 15}, "states_at_the_fermi_level_per_eV_per_atom_of_its_element": {"Ni 3d": 0.43, "Au 5d": 0.15, "Si 3p": 0.32}}, "structure": {"cell": {"a": 3.671, "c": 5.073}, "sites": [["Ni", "1a", 0, 0, 0], ["Au", "1b", 0, 0, 0.5], ["Si", "2d", "1/3", "2/3", 0.1753]], "relaxed_in": "r²SCAN", "starting_structure": "a guess, made by putting other elements into another crystal's structure, and relaxing or resizing it with learned potentials"}, "ground_state": {"method": "r²SCAN", "program": "our DFT code", "energy_above_hull_meV_per_atom": 77, "magnetic_order": "none"}, "notes_on_the_results": {"notes": ["Within 1.5 eV of the Fermi level the density of states, per eV and atom and averaged over about 0.1 eV, is highest (0.48) at −1.25 eV. Within 1.5 eV of the Fermi level it is lowest (0.23) at +0.90 eV."]}, "run_times": {"this_property": ["Our DFT code, r²SCAN single point with density of states (4 atoms, 847 k-points, 5,733-point k-mesh for the density of states): 18 s on 4 vCPUs (AMD EPYC)."]}}